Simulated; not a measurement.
{"series": "Pairs of Al on a site of Mg with a defect on a site of Mg in rock-salt MgO, at the charge +1", "what_changes": "the partner", "about": "These values are gathered from the members' own records, and the series may have further members that aren't given here. A pair of members is compared in the methods that have both. The methods disagree on it if two put it in opposite orders, each by more than any stated margin, and it's otherwise too close to tell if one is within that margin. Signs are counted likewise. A percentage is null where the mean size is within the margin. Agreement between methods doesn't show that they're right.", "quantities": [{"quantity": "the relaxation volume with the Fermi level tied to the conduction band's edge, in Å³", "methods_and_checks": ["Plane-wave PAW DFT, from supercells' stresses, with each method on its own lattice. Against measurements, and as a share of their mean size, HSE06 missed the volumes of 12 dopants in Si, Ge, GaAs and diamond by 20% on average, the pressure shifts of 16 levels in Si, Ge, GaAs and InP by 19%, and the traceless dipoles of 6 defects in Si and diamond by 26%, with every clear sign right. Most of those levels' shifts are largely the band's own. No other host was checked, and so no oxide or nitride."], "members": [{"member": "B on a site of Mg", "HSE06": 8.2, "DD-r²SCAN": 7.9, "r²SCAN": 7.7}, {"member": "Li on a site of Mg", "HSE06": 6.8, "DD-r²SCAN": 7.4, "HSEsol": 6.6}]}]}